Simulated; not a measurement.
{"formula": "Zr5GaSb2", "space_group": "I4/mcm", "property": "Bader charges", "method": {"name": "r²SCAN, with Bader's analysis of the density", "program": "our DFT code", "known_error": "In our tests on over 100 crystals, our DFT code's and VASP's mean charges of an element differed by 0.01 e in the median, and by about 0.3 e at most, in perchlorates, where our DFT code's match a calculation with all the electrons."}, "notes": ["Sites are numbered by element in the order of the structure's list, and are given only where an element's atoms differ by 0.05 e or more.", "A Bader charge is not an oxidation state: in a salt it's usually smaller, and in an alloy it also counts how the atoms share the space.", "Our own script averages the atoms' charges, and gives any maximum of the density on a bond between two like atoms of a non-metal or metalloid to those atoms.", "Electrons between the atoms, as in an electride, count as an atom's unless the density has a maximum there.", "The values leave out spin–orbit coupling."], "structure": {"cell": {"a": 11.115, "c": 5.538}, "sites": [["Zr", "4b", 0, 0.5, 0.25], ["Zr", "16k", 0.0759, 0.213, 0], ["Ga", "4a", 0, 0, 0.25], ["Sb", "8h", 0.1635, 0.6635, 0]], "relaxed_in": "r²SCAN", "starting_structure": "a guess, made by putting other elements into a known structure and scaling its cell"}, "values": {"mean_charges_e": {"Zr": 1.0, "Ga": -1.51, "Sb": -1.73}, "charges_of_unlike_sites_e": {"Zr1": 0.81, "Zr2": 1.04}, "mean_basin_volumes_Å3": {"Zr": 17.7, "Ga": 22.0, "Sb": 30.3}}, "ground_state": {"method": "r²SCAN", "program": "our DFT code", "energy_above_hull_meV_per_atom": 0, "magnetic_order": "none"}, "run_times": {"this_property": ["Our DFT code, r²SCAN single point with Bader charges (16 atoms, 320 k-points): 21 s on 16 vCPUs (Intel Xeon)."]}}